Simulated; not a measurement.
{"property": "local vibrational modes of a defect", "host": "cuprite Cu₂O", "formula": "Cu2O", "defect": "an interstitial H paired with an interstitial H", "symbol": "H_i–H_i", "charge": "0", "space_group_of_the_host": "Pn-3m", "series": ["Local modes of an interstitial H paired with another defect, in cuprite Cu₂O", "Local modes of H_i–H_i in cuprite Cu₂O, by charge", "Local modes of H_i–H_i(0) across hosts"], "method": "Every value is calculated by DFT, and not measured, in the plane-wave PAW program VASP 6.6.1, and is in the meta-GGA r²SCAN unless it's under another method's name. The cell has 72 sites, on the lattice of r²SCAN in our DFT code, with one mean-value k-point, a cutoff of 500 eV and the PAW files Cu_GW, H_GW and O_GW_new. Each run began with a rough one in PBEsol. The form and spin that it starts from were the lowest at this charge in HSE06, in a search of many sites, shapes and spins in our DFT code, on an earlier build, in which this charge is stable for some Fermi levels. That leaves out states whose carrier spreads into the host's bands. Such a search misses a lower form in about 4% of cases. r²SCAN relaxed that start, and moved each light atom (H#2 and H#1) by ±0.02 Å along three axes. The other force constants began as the perfect supercell's in r²SCAN, with guessed springs for new bonds. Those that a local mode needs were then calculated, by further moves along it, until at least 95% of it lay along calculated moves. That analysis is by our own code. To compare methods, the screened hybrid HSE06 and the GGAs PBEsol and RPBE were each set to relax the defect in that cell, and to move it there along the highest of those modes, up to three (only the highest of a degenerate set), allowing for a small change in their shape. All keep that one lattice. Each method's own would change its values. A stretch's anharmonic levels solve Schrödinger's equation on r²SCAN's curve along that mode alone. That leaves out its coupling to bends, rotation and the neighbours' own motion, which matters most for H between two atoms or in a strong hydrogen bond. There is no dispersion term, spin–orbit coupling, temperature or zero-point expansion of the lattice.", "lab_check": "For modes of H, r²SCAN passed a check against 43 measured lines, mostly stretches, in Si, Ge, III–V and II–VI compounds and oxides. Taking the anharmonic fundamental where one is given, it was 3.3% off on average and 12% at worst, and its changes between defects in one host were 15% off, with the right sign in all 61 that were over 3%. Ten of those stretches have only a harmonic value, which was 5% too high on average. With the same anharmonic shifts, HSE06 was about 4% off (mostly too high), PBEsol 6% (mostly too low) and RPBE 3%. Over both H and heavier atoms, 45 isotope shifts were 4.6% off. Most of the measured lines were read in abstracts, reviews and tables, and no mode in a gap of the host's bands was among them.", "known_error": "In 95 defects in oxides, nitrides and other crystals with wide gaps, a cell of about twice this size changed local modes by 0.5% on average and 2.6% at most, but for one that relaxed otherwise. A 2×2×2 k-mesh changed those of about 120 defects by 0.2% on average and 3% at most. Harder PAW files at 950 eV changed 115 defects' modes by 0.5% on average and 7% at most. Moving every atom changed three defects' by at most 0.2%. A mode near a band's edge can count as local in one cell and not in another, and one can be missed if it's weakly localised, above all in a gap, or if it lies mostly on a displaced neighbour. Under 1,000 cm⁻¹ HSE06's values, which come from its forces, are now and then rough. ", "definitions": "A local mode here lies outside the perfect crystal's phonon bands (over 1% above their top, or in a gap and 2.5% clear of them), and has at least 30% of its kinetic energy on the light atoms and their neighbours. The defect's other atoms may have modes of their own, which are given apart, and only where they were calculated and lie over 2% above the bands. The point group is that of the atoms within about 3 Å of the defect, to 0.05 Å. Modes that it makes degenerate are given as one, at their mean, since the cell's shape and its k-points can split them, and can lower the point group too. Wavenumbers are harmonic unless they're called anharmonic, and are for each element's commonest isotope. Whether a mode shows in infrared absorption or Raman scattering isn't calculated. A light atom's force constants and own wavenumbers are with every other atom held, along its three principal axes, and aren't lines of a spectrum. Its quartiles are those of the wavenumbers among which its kinetic energy along that axis is shared once all atoms move. Inside the host's bands these are rough, since they rest mostly on the perfect crystal's force constants, and are no sharp lines. A small v is a vacancy.", "notes": ["In the search r²SCAN preferred a somewhat different structure, so in r²SCAN this one may be metastable.", "The calculated moves show that the defect has a further mode above the host's bands. It has no value here, as it lies mostly on other atoms, or wasn't calculated in full.", "RPBE has no values, as by our test it relaxed to another structure, or put the unpaired electrons elsewhere."], "structure_in_r²SCAN": {"shape": "One H lies between the sites, with 2 Cu at 1.55 to 1.59 Å. One H lies between the sites, with 1 O at 0.98 Å. Those two atoms are 2.05 Å apart. Of the host's other atoms, these have drawn together: Cu–Cu from 3.00 to 2.45 Å. Of the host's other atoms, these have drawn apart: O–Cu from 1.84 to 2.96 Å and O–Cu from 1.84 to 2.41 Å.", "point_group": "C1", "atoms_Å": {"H#1": "0.000 0.000 0.000", "H#2": "1.195 0.767 1.479", "O#3": "1.644 1.414 0.896", "Cu#4": "-0.323 -0.752 1.321", "Cu#5": "1.420 -0.611 -0.391", "Cu#6": "2.585 2.450 2.038", "O#7": "3.553 3.392 3.236", "Cu#8": "0.288 2.121 -0.215"}, "largest_force_left_eV/Å": 0.009}, "electrons_in_r²SCAN": {"net_spin_μB": 0, "least_gap_within_one_spin_at_the_k_point_eV": 1.33, "energies_of_other_net_spins_above_it_unrelaxed_eV": {"2 μB": 1.29}}, "top_of_the_host's_phonon_bands_in_r²SCAN": "648 cm⁻¹, from the force constants of a perfect cell of 120 sites. Those lack the long-range field of the longest longitudinal optical waves, which may lie higher, or in a gap. Without that field a gap among the optical bands can also close, and a mode in it then isn't listed.", "local_modes": [{"r²SCAN_wavenumber_cm⁻¹": 3372, "degeneracy": 1, "lies": "421% above the host's phonon bands", "motion": "It mainly stretches O#3–H#2.", "shares_of_its_kinetic_energy": {"H#2": 0.94, "O#3": 0.06}, "moves_for_a_longest_of_1": {"H#2": "-0.45 -0.66 0.60", "O#3": "0.03 0.04 -0.04"}, "changes_of_bonds_with_those_moves": {"H#2–O#3": 1.06}, "direction_of_H#2's_move": "9° from a ⟨111⟩ direction", "isotopes_in_r²SCAN": [{"change": "D in place of H at H#2 and H#1", "wavenumber_cm⁻¹": 2455, "shift_cm⁻¹": -917.1, "ratio_of_H's_to_D's": 1.374}, {"change": "¹⁸O in place of ¹⁶O at O#3", "wavenumber_cm⁻¹": 3361, "shift_cm⁻¹": -11.1}], "anharmonic_in_r²SCAN": {"fundamental_cm⁻¹": 3095, "change_from_the_harmonic_%": -8.2, "first_overtone_cm⁻¹": 5880, "fundamental_with_D_cm⁻¹": 2311, "ratio_of_H's_to_D's": 1.339, "change_in_O#3–H#2_in_Å_and_energy_in_eV": ["-0.261 2.952", "-0.131 0.487", "0.000 0.000", "0.131 0.240", "0.261 0.682", "0.392 1.094", "0.523 1.398"], "notes": ["Of the terms that are left out, the neighbours' giving way to its mean pull would by itself lower it by roughly 1%."]}, "by_method_cm⁻¹": {"r²SCAN": 3372, "HSE06": 3579, "PBEsol": 3180, "r²SCAN on a shifted 2×2×2 k-mesh": 3380}, "methods'_range_as_%_of_their_mean": 11.8}, {"r²SCAN_wavenumber_cm⁻¹": 1500, "degeneracy": 1, "lies": "132% above the host's phonon bands", "motion": "It mainly stretches Cu#4–H#1.", "shares_of_its_kinetic_energy": {"H#1": 0.98}, "moves_for_a_longest_of_1": {"H#1": "0.49 0.32 -0.81"}, "changes_of_bonds_with_those_moves": {"H#1–Cu#4": 0.96, "H#1–Cu#5": -0.52}, "direction_of_H#1's_move": "20° from a ⟨111⟩ direction", "isotopes_in_r²SCAN": [{"change": "D in place of H at H#2 and H#1", "wavenumber_cm⁻¹": 1070, "shift_cm⁻¹": -430.8, "ratio_of_H's_to_D's": 1.403}], "anharmonic_in_r²SCAN": {"fundamental_cm⁻¹": "not given, as the stretch pulls on the neighbours too hard for one coordinate to describe it, which makes its harmonic value rough too", "change_in_Cu#4–H#1_in_Å_and_energy_in_eV": ["-0.362 1.106", "-0.181 0.202", "0.000 0.000", "0.181 0.117", "0.362 0.360", "0.543 0.625"]}, "by_method_cm⁻¹": {"r²SCAN": 1500, "HSE06": 1682, "PBEsol": 1476, "r²SCAN on a shifted 2×2×2 k-mesh": 1501}, "methods'_range_as_%_of_their_mean": 13.3}, {"r²SCAN_wavenumber_cm⁻¹": 1256, "degeneracy": 1, "lies": "94% above the host's phonon bands", "shares_of_its_kinetic_energy": {"H#1": 0.97}, "moves_for_a_longest_of_1": {"H#1": "-0.80 0.53 -0.27"}, "changes_of_bonds_with_those_moves": {"H#1–Cu#4": 0.33, "H#1–Cu#5": 0.87}, "direction_of_H#1's_move": "20° from a ⟨110⟩ direction", "isotopes_in_r²SCAN": [{"change": "D in place of H at H#2 and H#1", "wavenumber_cm⁻¹": 900, "shift_cm⁻¹": -356.4, "ratio_of_H's_to_D's": 1.396}], "by_method_cm⁻¹": {"r²SCAN": 1256, "HSE06": 1254, "PBEsol": 1218, "r²SCAN on a shifted 2×2×2 k-mesh": 1252}, "methods'_range_as_%_of_their_mean": 3.0}, {"r²SCAN_wavenumber_cm⁻¹": 925, "degeneracy": 1, "lies": "43% above the host's phonon bands", "motion": "H#2 moves across its bond to O#3: a bend, or wag.", "shares_of_its_kinetic_energy": {"H#2": 0.94, "O#3": 0.05}, "moves_for_a_longest_of_1": {"H#2": "-0.65 -0.23 -0.73", "O#3": "0.04 0.00 0.04"}, "direction_of_H#2's_move": "14° from a ⟨110⟩ direction", "isotopes_in_r²SCAN": [{"change": "D in place of H at H#2 and H#1", "no_value": "It then mixes with other modes, or no longer counts as local."}, {"change": "¹⁸O in place of ¹⁶O at O#3", "wavenumber_cm⁻¹": 923, "shift_cm⁻¹": -2.3}]}, {"r²SCAN_wavenumber_cm⁻¹": 817, "degeneracy": 1, "lies": "26% above the host's phonon bands", "motion": "H#1 moves across its bonds to Cu#4 and Cu#5: a bend, or wag.", "shares_of_its_kinetic_energy": {"H#1": 0.82, "O#3": 0.13}, "moves_for_a_longest_of_1": {"H#1": "0.33 0.78 0.53", "H#2": "-0.01 -0.07 -0.05", "O#3": "-0.07 -0.05 -0.05"}, "changes_of_bonds_with_those_moves": {"H#1–Cu#5": 0.14}, "direction_of_H#1's_move": "19° from a ⟨111⟩ direction", "isotopes_in_r²SCAN": [{"change": "D in place of H at H#2 and H#1", "no_value": "It then mixes with other modes, or no longer counts as local."}, {"change": "¹⁸O in place of ¹⁶O at O#3", "wavenumber_cm⁻¹": 812, "shift_cm⁻¹": -5.3}]}, {"r²SCAN_wavenumber_cm⁻¹": 392, "degeneracy": 1, "lies": "in the gap between the host's phonon bands, from 361 to 526 cm⁻¹", "motion": "It's mostly a motion of other atoms, with under a tenth of its kinetic energy on H#2 and H#1.", "shares_of_its_kinetic_energy": {"O#3": 0.51, "Cu#8": 0.2, "Cu#6": 0.05, "O#7": 0.05, "H#2": 0.04}, "moves_for_a_longest_of_1": {"H#1": "-0.11 -0.16 -0.10", "H#2": "-0.57 0.38 0.73", "O#3": "0.33 -0.85 0.07", "Cu#6": "0.05 0.09 0.09", "O#7": "0.15 0.17 0.16", "Cu#8": "-0.20 0.13 -0.16"}, "isotopes_in_r²SCAN": [{"change": "D in place of H at H#2 and H#1", "wavenumber_cm⁻¹": 377, "shift_cm⁻¹": -15.0, "ratio_of_H's_to_D's": 1.04}, {"change": "¹⁸O in place of ¹⁶O at O#3", "wavenumber_cm⁻¹": 381, "shift_cm⁻¹": -10.8}]}], "light_atoms_in_r²SCAN": [{"atom": "H#2", "neighbours_Å": {"O#3": 0.98}, "principal_axes": [{"axis": "-0.45 -0.66 0.60", "force_constant_eV/Å²": 39.7, "own_wavenumber_cm⁻¹": 3272, "quartiles_cm⁻¹": [3370, 3370, 3370]}, {"axis": "0.64 0.23 0.74", "force_constant_eV/Å²": 3.06, "own_wavenumber_cm⁻¹": 909, "quartiles_cm⁻¹": [930, 930, 930]}, {"axis": "0.62 -0.71 -0.32", "force_constant_eV/Å²": 1.04, "own_wavenumber_cm⁻¹": 529, "quartiles_cm⁻¹": [520, 550, 570]}], "harmonic_zero_point_energy_saved_by_D_meV": 83}, {"atom": "H#1", "neighbours_Å": {"Cu#4": 1.554, "Cu#5": 1.595}, "angle_between_them_°": 102, "principal_axes": [{"axis": "-0.50 -0.32 0.81", "force_constant_eV/Å²": 8.22, "own_wavenumber_cm⁻¹": 1490, "quartiles_cm⁻¹": [1500, 1500, 1500]}, {"axis": "0.80 -0.53 0.28", "force_constant_eV/Å²": 5.72, "own_wavenumber_cm⁻¹": 1242, "quartiles_cm⁻¹": [1260, 1260, 1260]}, {"axis": "-0.34 -0.79 -0.52", "force_constant_eV/Å²": 2.27, "own_wavenumber_cm⁻¹": 783, "quartiles_cm⁻¹": [820, 820, 820]}], "harmonic_zero_point_energy_saved_by_D_meV": 63}], "bonds_by_method_Å": {"H#2–O#3": {"r²SCAN": 0.98, "HSE06": 0.969, "PBEsol": 0.998, "r²SCAN on a shifted 2×2×2 k-mesh": 0.98}, "mean from H#1 to Cu#4 and Cu#5": {"r²SCAN": 1.574, "HSE06": 1.559, "PBEsol": 1.584, "r²SCAN on a shifted 2×2×2 k-mesh": 1.574}}, "host_crystal": {"primitive_cell_Å": ["4.2470 0.0000 0.0000", "0.0000 4.2470 0.0000", "0.0000 0.0000 4.2470"], "supercell_matrices": {"72 sites": [[2, -1, -1], [-2, -1, -1], [1, 1, -2]]}}, "run_times": ["r²SCAN relaxation, force constants and local modes, in VASP, in the small cell (74 atoms): 6,298 s on 16 vCPUs (AMD EPYC).", "HSE06 relaxation and displacements, in VASP, in the small cell (74 atoms): 4,006 s on 32 vCPUs (AMD EPYC).", "PBEsol relaxation and displacements, in VASP, in the small cell (74 atoms): 905 s on 16 vCPUs (Intel Xeon).", "RPBE relaxation and displacements, in VASP, in the small cell (74 atoms): 1,792 s on 16 vCPUs (AMD EPYC).", "r²SCAN relaxation and displacements, in VASP, in the small cell, on a 2×2×2 k-mesh (74 atoms): 4,305 s on 32 vCPUs (Intel Xeon).", "r²SCAN single point at another spin, in VASP, in the small cell (74 atoms): 334 s on 16 vCPUs (AMD EPYC)."]}